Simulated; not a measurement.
{"series": "Selective deposition: Hf(NO₃)₄ [tetrakis(nitrato)hafnium] on a layer of each inhibitor on bare Ru(0001)", "what_changes": "the inhibitor", "about": "These values are gathered from the members' own records, and the series may have further members that aren't given here. A pair of members is compared in the methods that have both. The methods disagree on it if two put it in opposite orders, each by more than any stated margin, and it's otherwise too close to tell if one is within that margin. Signs are counted likewise. A percentage is null where the mean size is within the margin. Agreement between methods doesn't show that they're right.", "quantities": [{"quantity": "the whole precursor's adsorption energy on the full layer, in eV", "methods_and_checks": ["Plane-wave PAW DFT on slabs in the DFT code. Learned potentials proposed the structures, r²SCAN+rVV10 converged them, and any other method is a single point on those. Energies have no zero-point terms. Each member has the fastest of its searched reactions, by transition-state theory at 250 °C and 10 Pa, so the sort can change along the series. A product can fall back until its by-product leaves, or until a further step uses it up, which is assumed to take a second. An H atom that splits off an arriving molecule on a metal is assumed not to return. The layer is one packing in a small periodic cell, on an ideal slab, and a missing molecule repeats in every cell. A real layer has a range of gaps, and boundaries and dirt, and can spread aside to make room. A co-reactant can also change it, as by hydrolysing a silane's remaining ligands. So these numbers don't say whether a real film grows. No barrier in a layer has been checked against a measurement. Forty cases on layers were searched again, from another seed and with twice the effort. In r²SCAN+rVV10, 76 bound states moved by 0.06 eV on average (5% of the binding), and three were lower by 0.2 to 0.9 eV. 126 reactions' tops moved by 0.15 eV (13% of their mean distance from the gas's level): 12 were lower by 0.2 to 1.3 eV, and 14 higher by 0.2 to 1.0. So the fastest rate at 250 °C moved over a hundredfold on 17 of 75 faces. Both searches share their potentials and their rules for sites, and can miss the same path. These are calculated steps on ideal slabs, and no forecast of whether or where a film grows, even where the methods agree. A rule that we built on such steps called 22 of 50 published cases of selective deposition rightly (44%), where always saying “no selectivity” gets 25."], "members": [{"member": "BuSH [butanethiol]", "note": "It's held by a transfer of charge, with no bond, and so this depends on its coverage.", "r²SCAN+rVV10": -0.78, "rev-vdW-DF2": -0.79, "optB88-vdW": -1.03}, {"member": "SiMe₂(NMe₂)₂ [bis(dimethylamino)dimethylsilane]", "r²SCAN+rVV10": -2.82, "rev-vdW-DF2": -2.25, "optB88-vdW": -2.65}, {"member": "SiMe₃(NMe₂) [(dimethylamino)trimethylsilane]", "note": "It's held by a transfer of charge, with no bond, and so this depends on its coverage.", "r²SCAN+rVV10": -0.89, "rev-vdW-DF2": -0.83, "optB88-vdW": -1.08}]}, {"quantity": "the energy of the fastest reaction's top on the full layer, from the reactants, in eV"}, {"quantity": "the whole precursor's adsorption energy on the layer with one molecule missing, in eV", "methods_and_checks": ["Plane-wave PAW DFT on slabs in the DFT code. Learned potentials proposed the structures, r²SCAN+rVV10 converged them, and any other method is a single point on those. Energies have no zero-point terms. Each member has the fastest of its searched reactions, by transition-state theory at 250 °C and 10 Pa, so the sort can change along the series. A product can fall back until its by-product leaves, or until a further step uses it up, which is assumed to take a second. An H atom that splits off an arriving molecule on a metal is assumed not to return. The layer is one packing in a small periodic cell, on an ideal slab, and a missing molecule repeats in every cell. A real layer has a range of gaps, and boundaries and dirt, and can spread aside to make room. A co-reactant can also change it, as by hydrolysing a silane's remaining ligands. So these numbers don't say whether a real film grows. No barrier in a layer has been checked against a measurement. Forty cases on layers were searched again, from another seed and with twice the effort. In r²SCAN+rVV10, 76 bound states moved by 0.06 eV on average (5% of the binding), and three were lower by 0.2 to 0.9 eV. 126 reactions' tops moved by 0.15 eV (13% of their mean distance from the gas's level): 12 were lower by 0.2 to 1.3 eV, and 14 higher by 0.2 to 1.0. So the fastest rate at 250 °C moved over a hundredfold on 17 of 75 faces. Both searches share their potentials and their rules for sites, and can miss the same path. These are calculated steps on ideal slabs, and no forecast of whether or where a film grows, even where the methods agree. A rule that we built on such steps called 22 of 50 published cases of selective deposition rightly (44%), where always saying “no selectivity” gets 25."], "members": [{"member": "BuSH [butanethiol]", "note": "It's held by a transfer of charge, with no bond, and so this depends on its coverage.", "r²SCAN+rVV10": -1.04, "rev-vdW-DF2": -0.99, "optB88-vdW": -1.31}, {"member": "SiMe₂(NMe₂)₂ [bis(dimethylamino)dimethylsilane]", "note": "No sound bound state of the whole precursor was found, but a pose reacted as DFT relaxed it."}, {"member": "SiMe₃(NMe₂) [(dimethylamino)trimethylsilane]", "rev-vdW-DF2": -2.11, "optB88-vdW": -2.53}]}, {"quantity": "the energy of the fastest reaction's top on the layer with one molecule missing, from the reactants, in eV"}]}